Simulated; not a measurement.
{"formula": "Y7PdBr12", "space_group": "R-3", "property": "orbital make-up of the electronic states", "method": {"name": "r²SCAN+rVV10, with Löwdin's projections of the states", "program": "our DFT code", "known_error": "In our tests on 61 crystals, our DFT code and VASP agreed within 0.05 eV on a centre and 1 point on a share nine times in ten, but another choice of orbitals often changes a share by 10 to 60% of itself, and typically moves a centre by 0.1 eV, or by 0.3 for an early metal's d and 0.7 for a metal's p."}, "notes": ["Our DFT code projects the states on free atoms' orbitals, made orthogonal by Löwdin's method, and our own script averages over energy, so counts and shares are approximate.", "A shell's centre is the mean energy of the middle 80% of its filled states, over all its element's atoms, and its marks are the means around their 10% and 90% points. Its count includes its share of the bonds, so a formally empty shell has one too.", "Energies are from the valence-band top, and states are counted down to −12 eV, or −17 for Y 4d and Br 4p. A shell may have gaps between its marks, so its centre is a mean and needn't be a level. Weight in a distant band can pull a mark far out, and the centre too.", "The shares of the highest filled and the lowest empty state are means over any states that are degenerate with them. Those within 0.3 eV can differ, since a flatter band nearby can outweigh that state.", "The rest of the states lies in shells that aren't named, such as most elements' outer s, or in no orbital, as between the atoms. Most metals' empty p shells aren't projected on, so their neighbours' counts and shares take in part of that weight.", "The d shell of Y is wide enough to take in part of the neighbours' states, so its weight in the filled states can be too high.", "These states are calculated without spin–orbit coupling, which would split Br 4p.", "The remaining notes are on the crystal's structure and ground state.", "r²SCAN+rVV10 can choose the wrong magnetic order, or give one to a crystal that really has none."], "caution": "The crystal's structure or ground state is in some doubt; see the notes after the results.", "structure": {"cell": {"a": 14.602, "c": 9.871}, "sites": [["Y", "3a", 0, 0, 0], ["Y", "18f", 0.0455, 0.1672, 0.3423], ["Pd", "3b", 0, 0, 0.5], ["Br", "18f", 0.0208, 0.5873, 0.161], ["Br", "18f", 0.0509, 0.1849, 0.8449]], "relaxed_in": "r²SCAN+rVV10", "starting_structure": "a guess, made by putting other elements into a known structure and scaling its cell"}, "values": {"filled_shells": {"Y 4d": {"electrons_per_atom": 1.8, "centre_eV": -3.21, "lower_mark_eV": -6.2, "upper_mark_eV": -0.2}, "Pd 4d": {"electrons_per_atom": 8.9, "centre_eV": -4.15, "lower_mark_eV": -4.5, "upper_mark_eV": -4.1}, "Br 4p": {"electrons_per_atom": 5.4, "centre_eV": -5.46, "lower_mark_eV": -6.5, "upper_mark_eV": -4.5}}, "shares_within_0.3_eV_of_the_valence_band_top_percent": {"Y 4d": 76, "Br 4p": 8, "Pd 4d": 1, "the rest": 14}, "shares_within_0.3_eV_of_the_conduction_band_bottom_percent": {"Y 4d": 83, "Br 4p": 7, "Pd 4d": 3, "the rest": 6}, "shares_of_the_highest_filled_state_percent": {"Y 4d": 77, "Br 4p": 10, "Pd 4d": 3, "the rest": 10}, "shares_of_the_lowest_empty_state_percent": {"Y 4d": 83, "Br 4p": 6, "Pd 4d": 4, "the rest": 7}}, "ground_state": {"method": "r²SCAN+rVV10", "program": "our DFT code", "energy_above_hull_meV_per_atom": 23, "magnetic_order": "antiferromagnetic"}, "notes_on_the_results": {"notes": ["The remaining notes are on the crystal's structure and ground state.", "In r²SCAN+rVV10, a gap as narrow as this crystal's is often half the real one, or less."]}, "run_times": {"this_property": ["Our DFT code, r²SCAN+rVV10 single point with density of states (40 atoms, 3×3×3 k-mesh, 6×6×6 k-mesh for the density of states, spin-polarised): 4.9 min on 16 vCPUs (Intel Xeon)."]}}